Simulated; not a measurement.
{"material": "One layer of SnSe₂ on one polar layer of α-In₂Se₃-type Ga₂Se₃, in both of its polarities", "series": ["One layer of a semiconductor on one of α-In₂Se₃-type Ga₂Se₃: the semiconductor, and with it the polar layer's strain changes", "One layer of SnSe₂ on one polar layer: the polar layer, and with it that layer's strain changes"], "method": "Plane-wave PAW DFT in VASP, with static nuclei and a dipole correction, for a free-standing stack. It's relaxed in r²SCAN+rVV10 at 480 eV and 12×12 k-points, and again in each of rev-vdW-DF2 and optB86b-vdW, on that method's own lattice. The cell has 1×1 of the semiconductor, on its own lattice, over 1×1 of the polar layer, which is strained to fit it. Their lattices are 0° apart. HSE06-D3(BJ) gives single points on the r²SCAN+rVV10 structures, at 350 eV and 9×9 k-points. Levels are generalised Kohn–Sham ones, on the mesh and the lines of symmetry, or for HSE06 on its mesh and at the main method's edges and valleys. Spin–orbit coupling is left out unless it's named, and starts with spin were tried in r²SCAN+rVV10. Each layer's type of structure is assumed, and it may never have been made in that form. In each polarity, every registry in which the layers share a threefold axis was roughly relaxed in rev-vdW-DF2, with the semiconductor as it is and turned by 60°, and all methods take the lowest. No lower symmetry was tried. Where the gap is small in rev-vdW-DF2, optB86b-vdW, r²SCAN+rVV10 and rev-vdW-DF2 with spin–orbit coupling, the levels, the step and any moved electrons are from a single point with a smearing of 0.01 eV, in place of 0.05. Where a gap is closed, or so small that the smearing lets charge cross it, those k-points are too few. So unless a doubt says otherwise, the levels there, and any step and moved electrons, are from single points with 30×30 k-points and a smearing of 0.01 eV. Without spin–orbit coupling, so are the other polarity's step and levels, and the energy between the polarities, which then sets the binding energy of the one with the smaller gap. The structures keep the usual settings. The FFT grids are set by hand, so that compared runs share them, and VASP warns wherever one is under its accurate size.", "definitions": "The binding energy is against the layers alone on the same lattice, per area of one interface, and a spacing is between the facing planes of atoms. The potential's step is the electrostatic potential in the vacuum above less that below, and so is positive where the dipole points up. An electron's vacuum level is that much higher below than above. The polarisation is the dipole per area, which is ε₀ times the step. The moved electrons are those that cross the middle of a gap as the layers are put together. A layer's edge is its highest filled or lowest empty state that lies mostly on its atoms, and is null if under 70% of that state does, if it may be a nearly free state, if the filled and empty bands cross, or if none was among the calculated bands.", "known_errors": ["These junctions weren't checked against measurements. The polar layer's strain moves its band edges, and a real junction would have a moiré in its place.", "These methods' gaps, HSE06's included, are usually under a free layer's quasiparticle gap, so they can close the gap, and move charge across it, where a real junction wouldn't."], "doubts": ["Some of these results are doubtful; see the notes after them."], "layers_from_the_bottom": [{"layer": "α-In₂Se₃-type Ga₂Se₃", "structure": "of α-In₂Se₃'s type", "r²SCAN+rVV10": {"own_lattice_constant_A": 3.776, "strain_percent": 1.04, "size_of_its_own_step_V": 1.253}}, {"layer": "SnSe₂", "structure": "octahedral (T)", "r²SCAN+rVV10": {"own_lattice_constant_A": 3.816, "strain_percent": 0.0, "size_of_its_own_step_V": 0.0}}], "polarities": {"its dipole towards the semiconductor, which lies on its fourfold side": {"binding_energy_meV_per_A2": {"r²SCAN+rVV10": 15.81}, "spacing_A": {"r²SCAN+rVV10": 3.19, "rev-vdW-DF2": 3.05, "optB86b-vdW": 3.05}, "potential's_step_V": {"r²SCAN+rVV10": 1.163, "rev-vdW-DF2": 0.796, "optB86b-vdW": 0.823, "HSE06-D3(BJ)": 1.247}, "electrons_moved_up_to_the_semiconductor_1e12_per_cm2": {"r²SCAN+rVV10": [2.84]}, "gap_eV": {"r²SCAN+rVV10": 0.06, "rev-vdW-DF2": -0.017, "rev-vdW-DF2 with spin–orbit coupling": -0.018, "optB86b-vdW": -0.015, "HSE06": 0.403}, "valence_and_conduction_edges_against_the_vacuum_above_eV": {"r²SCAN+rVV10": [-5.286, -5.226], "rev-vdW-DF2": [-5.441, -5.458], "rev-vdW-DF2 with spin–orbit coupling": [-5.423, -5.441], "optB86b-vdW": [-5.378, -5.394], "HSE06": [-5.46, -5.056]}, "their_places": {"r²SCAN+rVV10": ["0.33 of the way from Γ to M, with 100% and 0% on the layers from the bottom", "M, with 4% and 96% on the layers from the bottom"], "rev-vdW-DF2 with spin–orbit coupling": ["0.29 of the way from Γ to M, with 100% and 0% on the layers from the bottom", "M, with 7% and 93% on the layers from the bottom"], "HSE06": ["0.33 of the way from Γ to M, with 100% and 0% on the layers from the bottom", "M, with 3% and 97% on the layers from the bottom"]}, "alignment": {"r²SCAN+rVV10": "broken, or nearly so, with the valence edge on the polar layer and the conduction edge on the semiconductor", "rev-vdW-DF2": "broken, or nearly so, with the valence edge on the polar layer and the conduction edge on the semiconductor", "rev-vdW-DF2 with spin–orbit coupling": "broken, or nearly so, with the valence edge on the polar layer and the conduction edge on the semiconductor", "optB86b-vdW": "broken, or nearly so, with the valence edge on the polar layer and the conduction edge on the semiconductor", "HSE06": "staggered, with the valence edge on the polar layer and the conduction edge on the semiconductor"}, "semiconductor's_valence_and_conduction_edges_over_the_polar_layer's_eV": {"r²SCAN+rVV10": [-1.061, -1.482], "rev-vdW-DF2": [-0.724, -1.182], "rev-vdW-DF2 with spin–orbit coupling": [-0.681, -1.167], "optB86b-vdW": [null, -1.202], "HSE06": [-1.089, -1.596]}, "semiconductor's_edges_against_the_vacuum_below_the_polar_layer_eV": {"r²SCAN+rVV10": [-7.51, -6.389], "rev-vdW-DF2": [-6.961, -6.254], "rev-vdW-DF2 with spin–orbit coupling": [-6.902, -6.239], "optB86b-vdW": [null, -6.217], "HSE06": [-7.796, -6.303]}}, "its dipole away from the semiconductor, which lies on its sixfold side": {"binding_energy_meV_per_A2": {"r²SCAN+rVV10": 16.61}, "spacing_A": {"r²SCAN+rVV10": 3.13, "rev-vdW-DF2": 2.94, "optB86b-vdW": 2.95}, "potential's_step_V": {"r²SCAN+rVV10": -1.254, "rev-vdW-DF2": -1.094, "optB86b-vdW": -1.106, "HSE06-D3(BJ)": -1.302}, "electrons_moved_up_to_the_semiconductor_1e12_per_cm2": {"r²SCAN+rVV10": [0.44]}, "gap_eV": {"r²SCAN+rVV10": 1.113, "rev-vdW-DF2": 0.715, "rev-vdW-DF2 with spin–orbit coupling": 0.679, "optB86b-vdW": 0.73, "HSE06": 1.483}, "valence_and_conduction_edges_against_the_vacuum_above_eV": {"r²SCAN+rVV10": [-6.335, -5.222], "rev-vdW-DF2": [-6.147, -5.432], "rev-vdW-DF2 with spin–orbit coupling": [-6.098, -5.419], "optB86b-vdW": [-6.101, -5.371], "HSE06": [-6.539, -5.055]}, "their_places": {"r²SCAN+rVV10": ["0.29 of the way from Γ to M, with 11% and 89% on the layers from the bottom", "M, with 10% and 90% on the layers from the bottom"], "rev-vdW-DF2 with spin–orbit coupling": ["Γ, with 4% and 96% on the layers from the bottom", "0.96 of the way from Γ to M, with 18% and 82% on the layers from the bottom"], "HSE06": ["0.29 of the way from Γ to M, with 7% and 93% on the layers from the bottom", "M, with 8% and 92% on the layers from the bottom"]}, "alignment": {"r²SCAN+rVV10": "straddling, with the valence edge on the semiconductor and the conduction edge on the semiconductor", "rev-vdW-DF2": "straddling, with the valence edge on the semiconductor and the conduction edge on the semiconductor", "rev-vdW-DF2 with spin–orbit coupling": "straddling, with the valence edge on the semiconductor and the conduction edge on the semiconductor", "optB86b-vdW": "straddling, with the valence edge on the semiconductor and the conduction edge on the semiconductor", "HSE06": "straddling, with the valence edge on the semiconductor and the conduction edge on the semiconductor"}, "semiconductor's_valence_and_conduction_edges_over_the_polar_layer's_eV": {"r²SCAN+rVV10": [0.147, -0.15], "rev-vdW-DF2": [0.162, -0.023], "rev-vdW-DF2 with spin–orbit coupling": [null, -0.024], "optB86b-vdW": [0.167, -0.047], "HSE06": [0.199, -0.112]}, "semiconductor's_edges_against_the_vacuum_below_the_polar_layer_eV": {"r²SCAN+rVV10": [-5.081, -3.968], "rev-vdW-DF2": [-5.053, -4.338], "rev-vdW-DF2 with spin–orbit coupling": [-5.01, -4.331], "optB86b-vdW": [-4.994, -4.265], "HSE06": [-5.237, -3.754]}}}, "changes_as_the_dipole_turns_towards_the_semiconductor": {"energy_meV_per_A2": {"r²SCAN+rVV10": 0.81, "rev-vdW-DF2": 1.31, "optB86b-vdW": 1.16, "HSE06-D3(BJ)": 1.33}, "methods_agree_on_the_lower_polarity": "yes", "potential's_step_V": {"r²SCAN+rVV10": 2.417, "rev-vdW-DF2": 1.89, "optB86b-vdW": 1.93, "HSE06-D3(BJ)": 2.549}, "mean_electrostatic_potential_at_the_semiconductor's_atoms_over_the_polar_layer's_V": {"r²SCAN+rVV10": 1.165, "rev-vdW-DF2": 0.821, "rev-vdW-DF2 with spin–orbit coupling": 0.82, "optB86b-vdW": 0.845, "HSE06": 1.248}, "semiconductor's_valence_edge_over_the_polar_layer's_eV": {"r²SCAN+rVV10": -1.208, "rev-vdW-DF2": -0.887, "HSE06": -1.289, "methods_agree_on_the_sign": "yes"}, "semiconductor's_conduction_edge_over_the_polar_layer's_eV": {"r²SCAN+rVV10": -1.333, "rev-vdW-DF2": -1.159, "rev-vdW-DF2 with spin–orbit coupling": -1.143, "optB86b-vdW": -1.154, "HSE06": -1.484, "methods_agree_on_the_sign": "yes"}}, "r²SCAN+rVV10_structure_with_the_dipole_towards_the_semiconductor": {"cell_A": [[3.3045, -1.9078, 0.0], [3.3045, 1.9078, 0.0], [0.0, 0.0, 27.0]], "fractional_positions": {"Se": "0.3333 0.3333 0.2674; 0.6667 0.6667 0.3716; 0.3333 0.3333 0.4990; 0.0000 0.0000 0.6170; 0.3333 0.3333 0.7341", "Ga": "0.0000 0.0000 0.3127; 0.6667 0.6667 0.4578", "Sn": "0.6667 0.6667 0.6756"}}, "notes_on_the_results": {"doubts": ["In r²SCAN+rVV10, rev-vdW-DF2, rev-vdW-DF2 with spin–orbit coupling and optB86b-vdW the gap with the dipole towards the semiconductor is under 0.15 eV, or closed (bands that overlap can show as a negative gap, or as a small positive one). So small a gap is rough, since the k-mesh and the smearing can move it by a few hundredths of an eV or more."]}, "run_times": ["r²SCAN+rVV10 relaxation in VASP, 5 runs (3 to 5 atoms): 83 to 775 s each on 8 vCPUs (AMD EPYC).", "rev-vdW-DF2 relaxation in VASP, 17 runs (3 to 8 atoms): 84 to 288 s each on 8 vCPUs (AMD EPYC, Intel Xeon).", "r²SCAN+rVV10 relaxation in VASP, 2 runs (8 atoms): 378 to 434 s each on 16 vCPUs (AMD EPYC).", "r²SCAN+rVV10 single point and bands in VASP, 3 runs (8 atoms): 167 to 185 s each on 32 vCPUs (AMD EPYC, Intel Xeon).", "r²SCAN+rVV10 single points in VASP (3 atoms): 199 s on 8 vCPUs (AMD EPYC).", "rev-vdW-DF2 single point and bands in VASP, 3 runs (8 atoms): 87 to 244 s each on 16 vCPUs (AMD EPYC).", "rev-vdW-DF2 single point and bands with spin–orbit coupling in VASP, 4 runs (8 atoms): 324 to 1,155 s each on 32 vCPUs (AMD EPYC, Intel Xeon).", "rev-vdW-DF2 single point and bands in VASP, 2 runs (8 atoms): 148 to 169 s each on 32 vCPUs (AMD EPYC).", "rev-vdW-DF2 single points in VASP (3 atoms): 105 s on 8 vCPUs (AMD EPYC).", "optB86b-vdW relaxation in VASP, 5 runs (3 to 8 atoms): 117 to 291 s each on 8 vCPUs (AMD EPYC).", "optB86b-vdW single point and bands in VASP, 3 runs (8 atoms): 103 to 322 s each on 16 vCPUs (AMD EPYC, Intel Xeon).", "optB86b-vdW single point and bands in VASP, 2 runs (8 atoms): 141 to 148 s each on 32 vCPUs (AMD EPYC, Intel Xeon).", "optB86b-vdW single points in VASP (3 atoms): 93 s on 8 vCPUs (AMD EPYC).", "r²SCAN+rVV10 single points with spin in VASP, 2 runs (8 atoms): 554 to 619 s each on 16 vCPUs (AMD EPYC, Intel Xeon).", "r²SCAN+rVV10 single points of the layers, together and alone, in VASP, 2 runs (8 atoms): 331 to 354 s each on 16 vCPUs (AMD EPYC).", "HSE06-D3(BJ) single point in VASP, 2 runs (8 atoms): 753 to 917 s each on 32 vCPUs (AMD EPYC, Intel Xeon)."]}